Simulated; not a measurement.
{"material": "R-3m Sb(0001) on C2/m Sb₂AsS₂(20-1)", "family": "metals on semiconductors and insulators", "design": {"substrate": "Sb2AsS2", "film": "Sb", "fit": 1}, "method": "One abrupt interface between two stoichiometric slabs in vacuum, at 0 K, with the film strained to the substrate. Each crystal was relaxed beforehand in r²SCAN+rVV10 in VASP. The learned potential PET-MAD ranked its faces and endings, and with D3 chose the arrangement, and but for a ferromagnet set the film's thinning and inner displacements and each slab's far face, which DFT holds as they are. r²SCAN+rVV10 in our DFT code (PAW, 480 eV, dipole correction) relaxed up to 6 Å on each side of the interface, and the same atoms of each slab alone, for up to three pairs of endings. The values are those of the pair with the highest work of separation less what its two cuts cost in the potential. Band edges are those of the unstrained bulk crystals in HSE06, plus any spin–orbit shift from r²SCAN in VASP, lined up by the atoms' potentials in each slab's middle, and followed to the interface along any field there.", "check_against_measurements": {"summary": "The barriers were compared with published measurements on 249 pairs, whatever face was measured and with a pair's two barriers related by its measured gap, and were 0.45 eV off for electrons and 0.53 for holes (root mean square), with the largest misses on wide gaps. Their differences between two substrates under one metal beat predicting none, though for electrons only narrowly without the gaps of over 5 eV, but those between two metals on one substrate didn't: they were 0.44 eV off against 0.38, though 70% of those measured at 0.2 eV or more had the right sign. The works were compared with those of 62 pairs, mostly from liquid drops on ceramics or glass and then raised by 28% (the median by which the solid metals' calculated surface energies exceed their liquids' measured surface tensions), and were 0.76 J/m² too high on average, most of all on nitrides, SiC and diamond, and their differences were worse than predicting none (1.04 against 0.54 J/m²). The dipole is unchecked. Where two metals' barriers were calculated to differ by 0.65 eV or more, the measured difference was typically a third of that, so a ranking of metals is the calculation's, and may not hold in real contacts. The 25 electron barriers that were calculated at 0.6 eV or less, with 1.5 eV or more for holes, were 0.5 eV too low on average. About a fifth of the library was added after this comparison: most of its magnets, ordered alloys and semimetals, every crystal of over 24 atoms, and those with Pr, Nd or a noble gas. Eleven electron barriers with those metals, seven of them Cr's, were then 0.77 eV off, or 0.43 without Cr on BN, which was 2.2 eV too low. Three more were stopped unfinished.", "properties": {"electron barrier": {"bar": "missed, with an error in a change of substrate of 0.63 eV, against a bar of 0.40 and 1.31 for predicting no change", "least_change_taken_as_resolved": "0.65 eV"}, "hole barrier": {"bar": "missed, with an error in a change of substrate of 0.80 eV, against a bar of 0.40 and 1.71 for predicting no change", "least_change_taken_as_resolved": "0.8 eV"}}, "failed": {"a barrier's change between two metals on one substrate": "an error of 0.44 eV, against a bar of 0.40 and 0.38 for predicting no change", "work of separation": "an error in a change of 1.04 J/m², against a bar of 0.45 and 0.54 for predicting no change"}}, "known_limit": "Against measurements of liquid metals on crystals with a gap, this method's works of separation did worse than predicting no change. They are those of ideal, clean faces, and can be many times the measured ones, above all on diamond, SiC and nitrides. Our DFT code often warns that a k-mesh, which is shifted off Γ, lacks the crystal's symmetry. For 107 bulk crystals with that warning, the HSE06 gaps were within 0.1 eV of VASP's. Its effect on the slabs is untested.", "warnings": ["Nothing tests whether the two crystals would react, or whether this interface could be grown. Other faces, endings or oxygen contents can give very different values."], "caution": "Some of these results are doubtful; see the notes after them.", "substrate": {"formula": "Sb2AsS2", "space_group": "C2/m", "lattice_lengths_A": [10.871, 3.943, 12.561], "face": "(20-1)", "cells_in_the_ending": 1, "outer_planes_before_relaxing": "Sb₂AsS, S at 0.5 Å, SbAsS₂ at 2.6 Å, Sb at 2.9 Å", "hse06_gap_eV": 0.61, "spin_orbit_coupling_included": true, "bare_ionisation_energy_eV": 4.52, "bare_electron_affinity_eV": 3.92}, "film": {"formula": "Sb", "space_group": "R-3m", "lattice_lengths_A": [4.33, 4.33, 11.337], "face": "(0001)", "cells_in_the_ending": 1, "outer_planes_before_relaxing": "Sb, Sb at 1.5 Å", "bare_work_function_eV": 4.5}, "fit": "8 cells of Sb(0001) on 3 of Sb₂AsS₂(20-1), with [5-4-10] along [112], in 135.3 Å² and 214 atoms; the film is strained by +3.8% and +0.4% in the plane and −2.8% along its normal", "values": {"electron_barrier_eV": 0.5, "hole_barrier_eV": 0.1, "work_of_separation_J_per_m2": 0.37, "shortest_distance_across_A": 3.31, "interface_dipole_eV": 0.08}, "standard_errors": {"electron_barrier_eV": 0.2, "hole_barrier_eV": 0.2}, "definitions": {"electron_barrier_eV": "The substrate's conduction edge less the Fermi level.", "hole_barrier_eV": "The Fermi level less the substrate's valence edge.", "work_of_separation_J_per_m2": "The energy to part the interface into two relaxed slabs, with the film still strained.", "shortest_distance_across_A": "The shortest distance between an atom of the substrate and one of the film.", "interface_dipole_eV": "How far joining raises the film's levels against the substrate's, from where a common vacuum level puts them.", "standard_errors": "Rough allowances for tied endings, a field in a slab or charge in r²SCAN's bands. They aren't statistical, and leave out the method's own error."}, "search": ["the learned potential PET-MAD, with D3's dispersion, relaxed 32 placings, and has a work of separation of 0.38 J/m² for this one", "Sb₂AsS₂ ends, before relaxing and in one cell of its face, in Sb₂AsS, S at 0.5 Å, SbAsS₂ at 2.6 Å, Sb at 2.9 Å", "Sb ends, before relaxing and in one cell of its face, in Sb, Sb at 1.5 Å"], "other_endings": [], "bonding": "shortest distance across 3.31 Å (Sb–Sb, the film's atom first); contacts within 1.17 times their covalent radii and 0.7 Å of both atoms' shortest: none", "structure": {"cell_A": [[1.972, 11.437, 0.0], [-11.83, 0.0, 0.0], [0.0, 0.0, 53.76]], "symbols": "Sb S As Sb S S Sb As S Sb Sb S As Sb S S Sb As S Sb Sb S As Sb S S Sb As S Sb Sb S As Sb S S Sb As S Sb Sb S As Sb S S Sb As S Sb Sb S As Sb S S Sb As S Sb Sb S As Sb S S Sb As S Sb Sb S As Sb S S Sb As S Sb Sb S As Sb S S Sb As S Sb Sb S As Sb S S Sb As S Sb Sb S As Sb S S Sb As S Sb Sb S As Sb S S Sb As S Sb Sb S As Sb S S Sb As S Sb Sb S As Sb S S Sb As S Sb Sb S As Sb S S Sb As S Sb Sb Sb Sb Sb Sb Sb Sb Sb Sb Sb Sb Sb Sb Sb Sb Sb Sb Sb Sb Sb Sb Sb Sb Sb Sb Sb Sb Sb Sb Sb Sb Sb Sb Sb Sb Sb Sb Sb Sb Sb Sb Sb Sb Sb Sb Sb Sb Sb Sb Sb Sb Sb Sb Sb Sb Sb Sb Sb Sb Sb Sb Sb Sb Sb", "substrate_atoms": 150, "positions_from_the_learned_potential_A": [[-5.92, 3.24, 6.8], [-7.89, 0.34, 6.98], [-7.89, 5.05, 7.0], [-7.89, 9.79, 7.0], [-5.92, 7.94, 7.24], [-5.91, 2.51, 9.16], [-7.89, 0.66, 9.39], [-7.89, 5.41, 9.4], [-7.88, 10.1, 9.42], [-5.92, 7.23, 9.62], [-7.89, 3.34, 12.18], [-5.92, 0.44, 12.41], [-5.92, 5.16, 12.43], [-5.92, 9.87, 12.43], [-7.89, 8.03, 12.69], [-7.89, 2.62, 14.57], [-5.92, 0.78, 14.83], [-5.92, 5.49, 14.84], [-5.92, 10.21, 14.85], [-7.89, 7.31, 15.09], [-5.92, 3.45, 17.61], [-7.89, 0.55, 17.85], [-7.89, 5.27, 17.86], [-7.89, 9.98, 17.87], [-5.92, 8.14, 18.13], [-5.92, 2.74, 20.01], [-7.89, 0.89, 20.27], [-7.89, 5.6, 20.28], [-7.89, 10.32, 20.29], [-5.92, 7.43, 20.53], [-7.89, 3.56, 23.04], [-5.92, 0.66, 23.28], [-5.92, 5.38, 23.29], [-5.92, 10.1, 23.3], [-7.89, 8.25, 23.56], [-7.89, 2.85, 25.44], [-5.92, 1.0, 25.7], [-5.92, 5.72, 25.71], [-5.92, 10.43, 25.72], [-7.89, 7.54, 25.96], [-5.91, 3.64, 28.54], [-7.86, 0.77, 28.71], [-7.88, 5.45, 28.75], [-7.9, 10.18, 28.65], [-5.92, 8.36, 28.94], [-5.91, 2.92, 30.94], [-7.93, 1.06, 31.14], [-7.91, 5.82, 31.17], [-7.89, 10.5, 31.09], [-5.94, 7.65, 31.36], [-1.98, 3.24, 6.8], [-3.94, 0.34, 6.98], [-3.95, 5.05, 7.0], [-3.94, 9.79, 7.0], [-1.97, 7.94, 7.24], [-1.97, 2.51, 9.16], [-3.94, 0.66, 9.39], [-3.95, 5.41, 9.4], [-3.94, 10.1, 9.42], [-1.98, 7.23, 9.62], [-3.94, 3.34, 12.18], [-1.97, 0.44, 12.41], [-1.97, 5.16, 12.43], [-1.97, 9.87, 12.43], [-3.94, 8.03, 12.69], [-3.94, 2.62, 14.57], [-1.97, 0.78, 14.83], [-1.97, 5.49, 14.84], [-1.97, 10.21, 14.85], [-3.94, 7.31, 15.09], [-1.97, 3.45, 17.61], [-3.94, 0.55, 17.85], [-3.94, 5.27, 17.86], [-3.94, 9.98, 17.87], [-1.97, 8.14, 18.13], [-1.97, 2.74, 20.01], [-3.94, 0.89, 20.27], [-3.94, 5.6, 20.28], [-3.94, 10.32, 20.29], [-1.97, 7.43, 20.53], [-3.94, 3.56, 23.04], [-1.97, 0.66, 23.28], [-1.97, 5.38, 23.29], [-1.97, 10.1, 23.3], [-3.94, 8.25, 23.56], [-3.94, 2.85, 25.44], [-1.97, 1.0, 25.7], [-1.97, 5.72, 25.71], [-1.97, 10.43, 25.72], [-3.94, 7.54, 25.96], [-1.97, 3.63, 28.58], [-3.94, 0.77, 28.73], [-3.94, 5.45, 28.78], [-3.98, 10.21, 28.74], [-1.97, 8.34, 28.95], [-1.97, 2.91, 30.97], [-3.98, 1.06, 31.17], [-3.95, 5.82, 31.2], [-3.95, 10.51, 31.17], [-1.95, 7.63, 31.33], [-9.86, 3.24, 6.8], [0.0, 0.34, 6.98], [-0.01, 5.05, 7.0], [0.0, 9.79, 7.0], [-9.86, 7.94, 7.24], [-9.86, 2.51, 9.16], [-0.0, 0.66, 9.39], [-0.01, 5.41, 9.4], [0.0, 10.1, 9.42], [-9.86, 7.23, 9.62], [0.0, 3.34, 12.18], [-9.86, 0.44, 12.41], [-9.86, 5.16, 12.43], [-9.86, 9.87, 12.43], [-0.0, 8.03, 12.69], [-0.0, 2.62, 14.57], [-9.86, 0.78, 14.83], [-9.86, 5.49, 14.84], [-9.86, 10.21, 14.85], [-0.0, 7.31, 15.09], [-9.86, 3.45, 17.61], [0.0, 0.55, 17.85], [-0.0, 5.27, 17.86], [-0.0, 9.98, 17.87], [-9.86, 8.14, 18.13], [-9.86, 2.74, 20.01], [-0.0, 0.89, 20.27], [-0.0, 5.6, 20.28], [-0.0, 10.32, 20.29], [-9.86, 7.43, 20.53], [0.0, 3.56, 23.04], [-9.86, 0.66, 23.28], [-9.86, 5.38, 23.29], [-9.86, 10.1, 23.3], [-0.0, 8.25, 23.56], [-0.0, 2.85, 25.44], [-9.86, 1.0, 25.7], [-9.86, 5.72, 25.71], [-9.86, 10.43, 25.72], [-0.0, 7.54, 25.96], [-9.85, 3.63, 28.48], [-0.03, 0.76, 28.68], [0.01, 5.45, 28.77], [-0.02, 10.21, 28.7], [-9.84, 8.36, 28.8], [-9.85, 2.91, 30.86], [-0.03, 1.02, 31.12], [0.06, 5.83, 31.18], [0.03, 10.49, 31.14], [-9.84, 7.73, 31.24], [-3.89, 0.03, 46.96], [-2.84, 9.1, 45.5], [-0.33, 9.58, 43.21], [-1.26, 7.2, 41.76], [-2.89, 9.1, 39.57], [-0.37, 9.58, 38.12], [-4.03, 0.06, 35.87], [-3.01, 9.11, 34.41], [-9.56, 10.04, 46.96], [-10.48, 7.67, 45.5], [-7.97, 8.15, 43.21], [-8.9, 5.77, 41.76], [1.3, 7.67, 39.57], [-8.01, 8.16, 38.12], [-9.69, 10.08, 35.83], [1.2, 7.66, 34.45], [-5.37, 8.61, 46.96], [-6.29, 6.24, 45.5], [-3.78, 6.72, 43.21], [-4.71, 4.34, 41.76], [-6.35, 6.24, 39.57], [-3.81, 6.72, 38.11], [-5.51, 8.65, 35.9], [-6.39, 6.29, 34.42], [-1.18, 7.18, 46.96], [-2.1, 4.81, 45.5], [0.41, 5.29, 43.21], [-0.52, 2.91, 41.76], [-2.16, 4.81, 39.57], [0.38, 5.29, 38.12], [-1.36, 7.19, 35.87], [-2.22, 4.85, 34.32], [-8.82, 5.75, 46.96], [-9.74, 3.38, 45.5], [-7.23, 3.86, 43.21], [-8.16, 1.48, 41.76], [-9.8, 3.38, 39.57], [-7.27, 3.87, 38.12], [-8.94, 5.75, 35.86], [-9.86, 3.39, 34.35], [-4.63, 4.32, 46.96], [-5.55, 1.95, 45.5], [-3.04, 2.43, 43.21], [-3.97, 0.05, 41.76], [-5.61, 1.95, 39.57], [-3.08, 2.44, 38.11], [-4.72, 4.33, 35.81], [-5.69, 1.94, 34.38], [-0.44, 2.89, 46.96], [-1.36, 0.52, 45.5], [-10.68, 1.0, 43.21], [-9.64, 10.06, 41.76], [-1.42, 0.52, 39.57], [-10.72, 1.01, 38.11], [-0.55, 2.94, 35.83], [-1.5, 0.57, 34.39], [-8.08, 1.46, 46.96], [-7.03, 10.53, 45.5], [-4.52, 11.0, 43.21], [-5.45, 8.63, 41.76], [-7.08, 10.53, 39.57], [-4.55, 11.01, 38.13], [-8.22, 1.5, 35.87], [-7.13, 10.55, 34.4]], "relaxed_positions_A": [[-5.92, 3.24, 6.8], [-7.89, 0.34, 6.98], [-7.89, 5.05, 7.0], [-7.89, 9.79, 7.0], [-5.92, 7.94, 7.24], [-5.91, 2.51, 9.16], [-7.89, 0.66, 9.39], [-7.89, 5.41, 9.4], [-7.88, 10.1, 9.42], [-5.92, 7.23, 9.62], [-7.89, 3.34, 12.18], [-5.92, 0.44, 12.41], [-5.92, 5.16, 12.43], [-5.92, 9.87, 12.43], [-7.89, 8.03, 12.69], [-7.89, 2.62, 14.57], [-5.92, 0.78, 14.83], [-5.92, 5.49, 14.84], [-5.92, 10.21, 14.85], [-7.89, 7.31, 15.09], [-5.92, 3.45, 17.61], [-7.89, 0.55, 17.85], [-7.89, 5.27, 17.86], [-7.89, 9.98, 17.87], [-5.92, 8.14, 18.13], [-5.92, 2.74, 20.01], [-7.89, 0.89, 20.27], [-7.89, 5.6, 20.28], [-7.89, 10.32, 20.29], [-5.92, 7.43, 20.53], [-7.89, 3.56, 23.04], [-5.92, 0.66, 23.28], [-5.92, 5.38, 23.29], [-5.92, 10.1, 23.3], [-7.89, 8.25, 23.56], [-7.89, 2.85, 25.44], [-5.92, 1.0, 25.7], [-5.92, 5.72, 25.71], [-5.92, 10.43, 25.72], [-7.89, 7.54, 25.96], [-5.89, 3.65, 28.53], [-7.86, 0.77, 28.74], [-7.87, 5.47, 28.75], [-7.9, 10.2, 28.67], [-5.91, 8.36, 28.96], [-5.91, 2.93, 30.93], [-7.94, 1.07, 31.16], [-7.89, 5.8, 31.16], [-7.89, 10.5, 31.1], [-5.93, 7.65, 31.36], [-1.98, 3.24, 6.8], [-3.94, 0.34, 6.98], [-3.95, 5.05, 7.0], [-3.94, 9.79, 7.0], [-1.97, 7.94, 7.24], [-1.97, 2.51, 9.16], [-3.94, 0.66, 9.39], [-3.95, 5.41, 9.4], [-3.94, 10.1, 9.42], [-1.98, 7.23, 9.62], [-3.94, 3.34, 12.18], [-1.97, 0.44, 12.41], [-1.97, 5.16, 12.43], [-1.97, 9.87, 12.43], [-3.94, 8.03, 12.69], [-3.94, 2.62, 14.57], [-1.97, 0.78, 14.83], [-1.97, 5.49, 14.84], [-1.97, 10.21, 14.85], [-3.94, 7.31, 15.09], [-1.97, 3.45, 17.61], [-3.94, 0.55, 17.85], [-3.94, 5.27, 17.86], [-3.94, 9.98, 17.87], [-1.97, 8.14, 18.13], [-1.97, 2.74, 20.01], [-3.94, 0.89, 20.27], [-3.94, 5.6, 20.28], [-3.94, 10.32, 20.29], [-1.97, 7.43, 20.53], [-3.94, 3.56, 23.04], [-1.97, 0.66, 23.28], [-1.97, 5.38, 23.29], [-1.97, 10.1, 23.3], [-3.94, 8.25, 23.56], [-3.94, 2.85, 25.44], [-1.97, 1.0, 25.7], [-1.97, 5.72, 25.71], [-1.97, 10.43, 25.72], [-3.94, 7.54, 25.96], [-1.96, 3.65, 28.57], [-3.94, 0.78, 28.77], [-3.93, 5.48, 28.79], [-3.96, 10.22, 28.75], [-1.97, 8.35, 28.98], [-1.96, 2.93, 30.97], [-4.0, 1.08, 31.19], [-3.94, 5.82, 31.21], [-3.95, 10.52, 31.19], [-1.94, 7.63, 31.33], [-9.86, 3.24, 6.8], [0.0, 0.34, 6.98], [-0.01, 5.05, 7.0], [0.0, 9.79, 7.0], [-9.86, 7.94, 7.24], [-9.86, 2.51, 9.16], [-0.0, 0.66, 9.39], [-0.01, 5.41, 9.4], [0.0, 10.1, 9.42], [-9.86, 7.23, 9.62], [0.0, 3.34, 12.18], [-9.86, 0.44, 12.41], [-9.86, 5.16, 12.43], [-9.86, 9.87, 12.43], [0.0, 8.03, 12.69], [0.0, 2.62, 14.57], [-9.86, 0.78, 14.83], [-9.86, 5.49, 14.84], [-9.86, 10.21, 14.85], [0.0, 7.31, 15.09], [-9.86, 3.45, 17.61], [0.0, 0.55, 17.85], [0.0, 5.27, 17.86], [0.0, 9.98, 17.87], [-9.86, 8.14, 18.13], [-9.86, 2.74, 20.01], [0.0, 0.89, 20.27], [0.0, 5.6, 20.28], [0.0, 10.32, 20.29], [-9.86, 7.43, 20.53], [0.0, 3.56, 23.04], [-9.86, 0.66, 23.28], [-9.86, 5.38, 23.29], [-9.86, 10.1, 23.3], [0.0, 8.25, 23.56], [0.0, 2.85, 25.44], [-9.86, 1.0, 25.7], [-9.86, 5.72, 25.71], [-9.86, 10.43, 25.72], [0.0, 7.54, 25.96], [-9.84, 3.66, 28.47], [-0.03, 0.76, 28.72], [0.01, 5.47, 28.78], [-0.01, 10.24, 28.72], [-9.84, 8.36, 28.84], [-9.85, 2.92, 30.85], [-0.04, 1.04, 31.16], [0.06, 5.82, 31.2], [0.03, 10.5, 31.17], [-9.82, 7.69, 31.25], [-3.89, 0.03, 46.97], [-2.84, 9.1, 45.52], [-0.33, 9.57, 43.23], [-1.26, 7.2, 41.78], [-2.9, 9.1, 39.59], [-0.37, 9.58, 38.12], [-4.04, 0.05, 35.89], [-3.01, 9.11, 34.4], [-9.56, 10.04, 46.97], [-10.48, 7.67, 45.52], [-7.97, 8.14, 43.23], [-8.9, 5.77, 41.78], [1.29, 7.67, 39.59], [-8.01, 8.16, 38.11], [-9.69, 10.08, 35.85], [1.17, 7.67, 34.45], [-5.37, 8.61, 46.97], [-6.29, 6.24, 45.52], [-3.78, 6.72, 43.23], [-4.71, 4.34, 41.78], [-6.35, 6.24, 39.59], [-3.81, 6.72, 38.11], [-5.52, 8.64, 35.93], [-6.41, 6.27, 34.43], [-1.18, 7.18, 46.97], [-2.1, 4.81, 45.52], [0.41, 5.29, 43.23], [-0.52, 2.91, 41.78], [-2.16, 4.81, 39.59], [0.37, 5.3, 38.12], [-1.39, 7.18, 35.89], [-2.22, 4.83, 34.31], [-8.82, 5.75, 46.97], [-9.74, 3.38, 45.52], [-7.24, 3.86, 43.23], [-8.16, 1.48, 41.78], [-9.8, 3.38, 39.59], [-7.27, 3.87, 38.11], [-8.96, 5.75, 35.88], [-9.86, 3.4, 34.34], [-4.63, 4.32, 46.97], [-5.55, 1.95, 45.52], [-3.05, 2.43, 43.23], [-3.97, 0.05, 41.78], [-5.61, 1.95, 39.59], [-3.08, 2.43, 38.11], [-4.73, 4.32, 35.83], [-5.69, 1.94, 34.38], [-0.44, 2.89, 46.97], [-1.36, 0.52, 45.52], [-10.69, 1.0, 43.23], [-9.64, 10.06, 41.78], [-1.42, 0.52, 39.59], [-10.72, 1.01, 38.11], [-0.56, 2.93, 35.84], [-1.5, 0.56, 34.38], [-8.08, 1.46, 46.97], [-7.03, 10.53, 45.52], [-4.52, 11.0, 43.23], [-5.45, 8.63, 41.78], [-7.09, 10.53, 39.59], [-4.56, 11.02, 38.12], [-8.23, 1.5, 35.88], [-7.14, 10.55, 34.4]], "largest_force_eV_per_A": 0.027}, "notes_on_the_results": {"warnings": ["The Fermi level has reached r²SCAN's own valence band, whose carriers hold it back, so the barriers are less sure. The edges are read just behind the relaxed atoms."]}, "run_times": ["structure search with the learned potential PET-MAD and D3 (214 atoms): 404 s on 16 vCPUs (AMD EPYC).", "r²SCAN+rVV10 potentials and edges of a bulk crystal in our DFT code (10 atoms): 7 s on 16 vCPUs (AMD EPYC).", "HSE06 band edges of a bulk crystal in our DFT code (10 atoms): 13 s on 16 vCPUs (AMD EPYC).", "r²SCAN+rVV10 relaxation of a slab in our DFT code, 3 runs (64 to 214 atoms): 53 to 832 s each on 16 vCPUs (AMD EPYC, Intel Xeon).", "r²SCAN+rVV10 single point of a slab in our DFT code (214 atoms): 441 s on 60 vCPUs (AMD EPYC).", "r²SCAN+rVV10 single point of a slab in our DFT code, 2 runs (64 to 150 atoms): 139 to 729 s each on 16 vCPUs (AMD EPYC, Intel Xeon)."]}